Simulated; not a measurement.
{"formula": "Na2IrH2F8", "space_group": "C2/m", "property": "a calculation that gave no result", "of": {"calculation": "magnetocrystalline anisotropy", "settings": {"functional": "r2SCAN", "self-consistent": false}}, "method": {"name": "magnetocrystalline anisotropy, for the crystal as relaxed in r²SCAN", "program": "dft"}, "notes": ["The remaining notes are on the crystal's structure and ground state.", "With spin–orbit coupling a gap in r²SCAN is usually too narrow, so it needn't be nearer the real one than the gap without.", "The magnetic orders were compared without spin–orbit coupling, which is strong on Ir, and can change which is lowest.", "r²SCAN can choose the wrong magnetic order, or give one to a crystal that really has none."], "caution": "The crystal's structure or ground state is in some doubt; see the notes after the results.", "structure": {"cell": {"a": 7.352, "b": 8.032, "c": 5.506, "beta": 114.43}, "sites": [["Na", "4g", 0, 0.2643, 0], ["Ir", "2c", 0, 0, 0.5], ["H", "4i", 0.352, 0, 0.2764], ["F", "4i", 0.1438, 0, 0.263], ["F", "4i", 0.4675, 0, 0.2355], ["F", "8j", 0.1643, 0.1693, 0.7367]], "relaxed_in": "r²SCAN", "starting_structure": "a guess, made by putting other elements into another crystal's structure, and relaxing or resizing it with learned potentials"}, "ground_state": {"method": "r²SCAN", "program": "dft", "energy_above_hull_meV_per_atom": 0, "magnetic_order": "ferromagnetic", "kind_of_order_is_decided_in_this_method": false}, "notes_on_the_results": {"notes": ["The anisotropy is not settled, since second variation couldn't be solved, and self-consistent runs alone aren't made for an order of so low a symmetry. The finest k-mesh has 96 points, with a smearing of 0.05 eV.", "The remaining notes are on the crystal's structure and ground state.", "The magnetic order is undecided, since the lowest states are too close to rank with confidence.", "The gap depends on the order: in r²SCAN and on the same k-points, another state, with opposed spins and no net moment, has a gap that is 0.06 eV wider.", "Without a U, the gap in r²SCAN of a compound with moments on an open d shell can be several times too narrow."]}, "run_times": {"this_calculation": ["r²SCAN single point with force-theorem magnetic anisotropy, stopped by an error (13 atoms, 96 k-points, spin-polarised): 30 s on 16 vCPUs (Intel Xeon).", "r²SCAN single point (13 atoms, 96 k-points, spin-polarised): 46 s on 4 vCPUs (Intel Xeon).", "pymatgen, Ewald sums of magnetic dipoles: 1 s on 4 vCPUs (AMD EPYC).", "Together these used 11 vCPU-minutes."]}}